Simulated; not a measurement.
{"formula": "BaLaSi4N7", "space_group": "P6_3mc", "property": "Bader charges", "method": {"name": "r²SCAN, with Bader's analysis of the density", "program": "our DFT code", "known_error": "In our tests on over 100 crystals, our DFT code's and VASP's mean charges of an element differed by 0.01 e in the median, and by about 0.3 e at most, in perchlorates, where our DFT code's match a calculation with all the electrons."}, "notes": ["Sites are numbered by element in the order of the structure's list, and are given only where an element's atoms differ by 0.05 e or more.", "A Bader charge is not an oxidation state: in a salt it's usually smaller, and in an alloy it also counts how the atoms share the space.", "Our own script averages the atoms' charges, and gives any maximum of the density on a bond between two like atoms of a non-metal or metalloid to those atoms.", "The remaining notes are on the crystal's structure and ground state.", "The gap in r²SCAN is typically 20 to 30% too narrow, by our tests."], "structure": {"cell": {"a": 6.185, "c": 10.087}, "sites": [["Ba", "2b", "1/3", "2/3", 0], ["La", "2b", "1/3", "2/3", 0.3717], ["Si", "2a", 0, 0, 0.4534], ["Si", "6c", 0.1749, 0.8251, 0.681], ["N", "2a", 0, 0, 0.2638], ["N", "6c", 0.148, 0.852, 0.5144], ["N", "6c", 0.4835, 0.5165, 0.7283]], "relaxed_in": "r²SCAN", "starting_structure": "a guess, made by putting other elements into another crystal's structure, and relaxing or resizing it with learned potentials"}, "values": {"mean_charges_e": {"Ba": 1.49, "La": 2.05, "Si": 3.11, "N": -2.29}, "charges_of_unlike_sites_e": {"Si1": 3.16, "Si2": 3.1}, "mean_basin_volumes_Å3": {"Ba": 23.1, "La": 17.4, "Si": 3.6, "N": 16.0}}, "ground_state": {"method": "r²SCAN", "program": "our DFT code", "energy_above_hull_meV_per_atom": 88, "magnetic_order": "none"}, "run_times": {"this_property": ["Our DFT code, r²SCAN single point with Bader charges (26 atoms, 144 k-points): 53 s on 4 vCPUs (AMD EPYC)."]}}